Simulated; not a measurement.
{"material": "P6₃mc CdS(10-10) on F-43m CdSe(100)", "family": "junctions of semiconductors and insulators", "design": {"substrate": "CdSe F-43m", "film": "CdS", "fit": 1}, "method": "One abrupt interface between two stoichiometric slabs in vacuum, at 0 K, with the film strained to the substrate. Indices are on the axes of each space group's standard setting. Each crystal was relaxed beforehand in r²SCAN+rVV10 in VASP. The learned potential PET-MAD ranked its faces and endings, and with D3 chose the arrangement, and but for magnetic metals and some other magnets set the film's thinning and inner displacements and each slab's far face, which DFT holds as they are. r²SCAN+rVV10 in our DFT code (PAW, 480 eV, dipole correction) relaxed up to 6 Å on each side of the interface, and the same atoms of each slab alone, for up to three pairs of endings. The values are those of the pair with the highest work of separation less the cost of its two cuts, which is the potential's less what the bare slabs gain in DFT. Band edges are those of the unstrained bulk crystals in HSE06, plus any spin–orbit shift from r²SCAN in VASP, lined up by the atoms' potentials in each slab's middle, and followed to the interface along any field there.", "check_against_measurements": {"summary": "The valence offsets were compared with published measurements on 103 pairs, whatever face was measured, and the conduction offsets on 40, many of them derived from measured gaps. They were 0.91 and 0.93 eV off (root mean square). Half of the valence offsets were within 0.38 eV, but 19 missed by over 1 eV, and the worst by 3.9 eV. Sorted afterwards, those with a face that is said to be made neutral by a partly filled plane, or with a warning of a field, did no better than predicting no change, and those with a gap of over 6 eV were about 1.2 eV off. The work and the dipole are unchecked. About a fifth of the library was added after this comparison: most of its magnets, ordered alloys and semimetals, every crystal of over 24 atoms, and those with Pr, Nd or a noble gas.", "properties": {"valence offset": {"bar": "missed, with a mean error in a change of 0.92 eV, against a bar of 0.35 and 1.76 for predicting no change", "least_change_taken_as_resolved": "0.95 eV"}, "conduction offset": {"bar": "missed, with a mean error in a change of 0.70 eV, against a bar of 0.35 and 1.42 for predicting no change", "least_change_taken_as_resolved": "0.95 eV"}}}, "known_limit": "Our DFT code often warns that a k-mesh, which is shifted off Γ, lacks the crystal's symmetry. For 107 bulk crystals with that warning, the HSE06 gaps were within 0.1 eV of VASP's. Its effect on the slabs is untested.", "warnings": ["Nothing tests how far the two crystals would react in time, or whether this interface could be grown. Other faces, endings or oxygen contents can give very different values."], "caution": "Some of these results are doubtful; see the notes after them.", "substrate": {"formula": "CdSe", "space_group": "F-43m", "lattice_lengths_A": [6.111, 6.111, 6.111], "face": "(100)", "cells_in_the_ending": 2, "outer_planes_before_relaxing": "Cd, Se₂ at 1.5 Å", "on_the_relaxed_bare_face": "each element's outermost atom lies at a depth of 0.0 Å for Cd and 0.1 Å for Se", "hse06_gap_eV": 1.39, "r2scan_rvv10_gap_without_spin_orbit_coupling_eV": 1.01, "spin_orbit_coupling_included": true, "bare_ionisation_energy_eV": 5.83, "bare_electron_affinity_eV": 4.44}, "film": {"formula": "CdS", "space_group": "P6_3mc", "lattice_lengths_A": [4.149, 4.149, 6.761], "face": "(10-10)", "cells_in_the_ending": 1, "outer_planes_before_relaxing": "CdS, CdS at 1.2 Å", "on_the_relaxed_bare_face": "each element's outermost atom lies at a depth of 0.0 Å for S and 0.7 Å for Cd", "note": "The lattice lengths are the unstrained crystal's, and the bare levels the strained film's.", "hse06_gap_eV": 2.19, "r2scan_rvv10_gap_without_spin_orbit_coupling_eV": 1.59, "spin_orbit_coupling_included": true, "bare_ionisation_energy_eV": 6.7, "bare_electron_affinity_eV": 4.51}, "fit": "4 cells of CdS(10-10) on 6 of CdSe(100), with [1-210] along [01-1], in 112.0 Å² and 192 atoms; the film is strained by +4.1% and −4.1% in the plane and −0.4% along its normal", "values": {"valence_offset_eV": -0.58, "conduction_offset_eV": 0.22, "work_of_separation_J_per_m2": 0.47, "shortest_distance_across_A": 2.58, "interface_dipole_eV": 0.28, "alignment": "straddling (type I), with the lower conduction edge in CdSe and the higher valence edge in CdSe"}, "standard_errors": {}, "definitions": {"valence_offset_eV": "The film's valence edge less the substrate's.", "conduction_offset_eV": "The film's conduction edge less the substrate's.", "work_of_separation_J_per_m2": "The energy to part the interface into two relaxed slabs, with the film still strained.", "shortest_distance_across_A": "The shortest distance between an atom of the substrate and one of the film.", "interface_dipole_eV": "How far joining raises the film's levels against the substrate's, from where a common vacuum level puts them."}, "search": ["the learned potential PET-MAD, with D3's dispersion, relaxed 32 placings of 2 pairs of endings, and has a work of separation of 0.47 J/m² for this one", "CdSe(100) is made neutral by a partly filled outer plane, and ends, before relaxing and in 2 cells of its face, in Cd, Se₂ at 1.5 Å", "CdS ends, before relaxing and in one cell of its face, in CdS, CdS at 1.2 Å"], "other_endings": ["in the same DFT with CdSe ending in Se, Cd₂ at 1.5 Å, which ranks 0.22 J/m² behind: valence offset −0.47 eV, conduction offset +0.33 eV, dipole −0.46 eV and work of separation 0.54 J/m², with a bare ionisation energy of 6.68 eV for CdSe and Cd–Se nearest across (its joined cell's furthest atom, of Cd, moved 1.44 Å; less sure, for a rearranged joined cell and a rearranged bare slab)"], "bonding": "shortest distance across 2.58 Å (S–Cd, the film's atom first); contacts within 1.17 times their covalent radii and 0.7 Å of both atoms' shortest: S–Cd 2.7 per nm² at 2.58–2.59 Å, Cd–Se 1.8 per nm² at 2.78–2.79 Å, Cd–Cd 1.8 per nm² at 3.20–3.23 Å", "structure": {"cell_A": [[0.0, 8.642, 0.0], [-12.963, -4.321, 0.0], [0.0, 0.0, 57.6]], "symbols": "Cd Se Se Cd Cd Se Se Cd Cd Se Se Cd Cd Se Se Cd Cd Se Se Cd Cd Se Se Cd Cd Se Se Cd Cd Se Se Cd Cd Se Se Cd Cd Se Se Cd Cd Se Se Cd Cd Se Se Cd Cd Se Se Cd Cd Se Se Cd Cd Se Se Cd Cd Se Se Cd Cd Se Se Cd Cd Se Se Cd Cd Se Se Cd Cd Se Se Cd Cd Se Se Cd Cd Se Se Cd Cd Se Se Cd Cd Se Se Cd Cd S Cd S Cd S Cd S Cd S Cd S Cd S Cd S Cd S Cd S Cd S Cd S Cd S Cd S Cd S Cd S Cd S Cd S Cd S Cd S Cd S Cd S Cd S Cd S Cd S Cd S Cd S Cd S Cd S Cd S Cd S Cd S Cd S Cd S Cd S Cd S Cd S Cd S Cd S Cd S Cd S Cd S Cd S Cd S Cd S Cd S Cd S Cd S", "substrate_atoms": 96, "positions_from_the_learned_potential_A": [[-8.65, -0.01, 7.1], [-6.77, 4.32, 7.21], [-10.53, 4.32, 7.21], [-10.81, -2.16, 8.77], [-10.81, 2.16, 8.77], [-8.65, 2.15, 10.32], [-8.65, -2.15, 10.32], [-12.96, 4.32, 11.84], [-8.64, 4.32, 11.84], [-6.48, 4.32, 13.37], [-10.8, 4.32, 13.37], [-6.48, 2.16, 14.89], [-10.8, 2.16, 14.89], [-8.64, 2.16, 16.42], [-8.64, -2.16, 16.42], [-8.64, 0.0, 17.95], [-8.64, 4.32, 17.95], [-6.48, 4.32, 19.48], [-10.8, 4.32, 19.48], [-10.8, -2.16, 21.0], [-10.8, 2.16, 21.0], [-8.64, 2.16, 22.53], [-8.64, -2.16, 22.53], [-8.64, 0.0, 24.06], [-8.64, 4.32, 24.06], [-6.5, 4.26, 25.61], [-10.78, 4.32, 25.57], [-6.44, 2.08, 27.12], [-6.59, 6.39, 27.2], [-8.65, 1.85, 28.77], [-8.69, -2.08, 28.81], [-7.95, 4.2, 29.57], [-0.01, 8.64, 7.1], [-11.09, -0.0, 7.21], [-1.88, 4.32, 7.21], [-2.16, 6.48, 8.77], [-2.17, 2.16, 8.77], [-0.0, 2.15, 10.32], [-0.01, 6.5, 10.32], [-4.32, 4.32, 11.84], [-12.96, -0.0, 11.84], [-10.8, -0.0, 13.37], [-2.16, 4.32, 13.37], [-10.8, -2.16, 14.89], [-2.16, 2.16, 14.89], [-0.0, 2.16, 16.42], [0.0, 6.48, 16.42], [-0.0, 0.0, 17.95], [0.0, 4.32, 17.95], [-10.8, -0.0, 19.48], [-2.16, 4.32, 19.48], [-2.16, 6.48, 21.0], [-2.16, 2.16, 21.0], [0.0, 2.16, 22.53], [0.0, 6.48, 22.53], [-0.0, 0.0, 24.06], [0.0, 4.32, 24.06], [-10.79, -0.01, 25.61], [-2.16, 4.39, 25.51], [-10.81, -2.21, 27.16], [-10.82, 2.19, 27.14], [-0.07, 2.04, 28.57], [-0.02, 6.92, 28.57], [-12.9, 0.15, 29.14], [-4.33, 4.31, 7.1], [-2.45, -0.0, 7.21], [-6.21, -0.0, 7.21], [-6.49, 2.16, 8.77], [-6.49, 6.48, 8.77], [-4.33, 6.47, 10.32], [-4.33, 2.17, 10.32], [-8.64, -0.0, 11.84], [-4.32, -0.0, 11.84], [-2.16, -0.0, 13.37], [-6.48, -0.0, 13.37], [-2.16, 6.48, 14.89], [-6.48, -2.16, 14.89], [-4.32, 6.48, 16.42], [-4.32, 2.16, 16.42], [-4.32, 4.32, 17.95], [-4.32, 0.0, 17.95], [-2.16, -0.0, 19.48], [-6.48, 0.0, 19.48], [-6.48, 2.16, 21.0], [-6.48, 6.48, 21.0], [-4.32, 6.48, 22.53], [-4.32, 2.16, 22.53], [-4.32, 4.32, 24.06], [-4.32, 0.0, 24.06], [-2.18, 0.08, 25.51], [-6.47, -0.09, 25.63], [-2.04, 6.56, 26.99], [-2.14, 2.24, 27.04], [-4.19, 6.24, 28.57], [-4.26, 2.47, 28.63], [-4.64, 0.02, 29.18], [-6.91, 0.39, 49.8], [-2.73, 0.39, 50.5], [-3.25, 2.55, 49.32], [-5.82, 2.55, 49.19], [-6.53, -1.77, 46.74], [-2.58, 6.87, 46.81], [-3.24, 0.39, 45.64], [-5.78, 0.39, 45.68], [-6.48, 0.38, 43.24], [-2.54, 0.39, 43.21], [-3.24, 2.55, 42.06], [-5.78, 2.55, 42.1], [-6.48, -1.78, 39.66], [-2.54, 6.88, 39.63], [-3.24, 0.39, 38.48], [-5.78, 0.39, 38.52], [-6.48, 0.38, 36.08], [-2.54, 0.39, 36.05], [-3.18, 2.59, 34.88], [-5.73, 2.53, 35.0], [-6.53, -1.88, 32.59], [-2.56, 6.74, 32.38], [-3.28, 0.46, 32.06], [-5.75, 0.28, 31.5], [-0.43, 0.39, 49.8], [-9.21, 4.71, 50.5], [-9.73, -1.77, 49.32], [-12.3, -1.77, 49.19], [-0.05, 6.87, 46.74], [-9.07, 2.55, 46.81], [-9.72, 4.71, 45.64], [-12.26, -3.93, 45.68], [-0.0, 0.38, 43.24], [-9.02, 4.72, 43.21], [-9.72, -1.77, 42.06], [-12.26, -1.77, 42.1], [-0.0, 6.87, 39.66], [-9.02, 2.56, 39.63], [-9.72, 4.71, 38.48], [-12.26, -3.93, 38.52], [-0.0, 0.38, 36.08], [-9.02, 4.72, 36.05], [-9.78, -1.74, 34.97], [-12.31, -1.78, 34.97], [-12.92, 2.49, 32.47], [-9.04, 2.59, 32.52], [-10.05, 4.85, 32.01], [-12.38, -3.97, 31.42], [-6.91, 4.71, 49.8], [-2.73, 4.71, 50.5], [-3.25, 6.87, 49.32], [-5.82, -1.77, 49.19], [-6.53, 2.55, 46.74], [-2.58, 2.55, 46.81], [-3.24, 4.71, 45.64], [-5.78, 4.71, 45.68], [-6.48, 4.7, 43.24], [-2.54, 4.72, 43.21], [-3.24, 6.87, 42.06], [-5.78, -1.77, 42.1], [-6.48, 2.54, 39.66], [-2.54, 2.56, 39.63], [-3.24, 4.71, 38.48], [-5.78, 4.71, 38.52], [-6.48, 4.7, 36.08], [-2.54, 4.72, 36.05], [-3.19, 6.85, 34.87], [-5.74, -1.78, 34.98], [-6.5, 2.44, 32.62], [-2.58, 2.8, 32.37], [-3.68, 4.8, 30.93], [-6.14, 4.59, 31.36], [-0.43, 4.71, 49.8], [-9.21, 0.39, 50.5], [-9.73, 2.55, 49.32], [-12.3, 2.55, 49.19], [-0.05, 2.55, 46.74], [-9.07, -1.77, 46.81], [-9.72, 0.39, 45.64], [-12.26, 0.39, 45.68], [-0.0, 4.7, 43.24], [-9.02, 0.39, 43.21], [-9.72, 2.55, 42.06], [-12.26, 2.55, 42.1], [-0.0, 2.54, 39.66], [-9.02, -1.77, 39.63], [-9.72, 0.39, 38.48], [-12.26, 0.39, 38.52], [-0.0, 4.7, 36.08], [-9.02, 0.39, 36.05], [-9.78, 2.53, 34.95], [-12.31, 2.54, 34.96], [-12.96, -1.82, 32.5], [-9.03, -1.6, 32.54], [-9.54, 0.49, 31.04], [-12.03, 0.32, 31.53]], "relaxed_positions_A": [[-8.65, -0.01, 7.1], [-6.77, 4.32, 7.21], [-10.53, 4.32, 7.21], [-10.81, -2.16, 8.77], [-10.81, 2.16, 8.77], [-8.65, 2.15, 10.32], [-8.65, -2.15, 10.32], [-12.96, 4.32, 11.84], [-8.64, 4.32, 11.84], [-6.48, 4.32, 13.37], [-10.8, 4.32, 13.37], [-6.48, 2.16, 14.89], [-10.8, 2.16, 14.89], [-8.64, 2.16, 16.42], [-8.64, -2.16, 16.42], [-8.64, 0.0, 17.95], [-8.64, 4.32, 17.95], [-6.48, 4.32, 19.48], [-10.8, 4.32, 19.48], [-10.8, -2.16, 21.0], [-10.8, 2.16, 21.0], [-8.64, 2.16, 22.53], [-8.64, -2.16, 22.53], [-8.64, 0.0, 24.06], [-8.64, 4.32, 24.06], [-6.51, 4.26, 25.62], [-10.78, 4.33, 25.57], [-6.44, 2.09, 27.13], [-6.59, 6.39, 27.19], [-8.65, 1.85, 28.77], [-8.68, -2.08, 28.82], [-7.96, 4.2, 29.58], [-0.01, 8.64, 7.1], [-11.09, -0.0, 7.21], [-1.88, 4.32, 7.21], [-2.16, 6.48, 8.77], [-2.17, 2.16, 8.77], [-0.0, 2.15, 10.32], [-0.01, 6.5, 10.32], [-4.32, 4.32, 11.84], [-12.96, 0.0, 11.84], [-10.8, 0.0, 13.37], [-2.16, 4.32, 13.37], [-10.8, -2.16, 14.89], [-2.16, 2.16, 14.89], [0.0, 2.16, 16.42], [0.0, 6.48, 16.42], [0.0, 0.0, 17.95], [0.0, 4.32, 17.95], [-10.8, 0.0, 19.48], [-2.16, 4.32, 19.48], [-2.16, 6.48, 21.0], [-2.16, 2.16, 21.0], [0.0, 2.16, 22.53], [0.0, 6.48, 22.53], [0.0, 0.0, 24.06], [0.0, 4.32, 24.06], [-10.79, -0.01, 25.62], [-2.16, 4.4, 25.52], [-10.81, -2.2, 27.17], [-10.83, 2.19, 27.13], [-0.07, 2.03, 28.59], [-0.02, 6.93, 28.59], [-12.9, 0.15, 29.13], [-4.33, 4.31, 7.1], [-2.45, -0.0, 7.21], [-6.21, -0.0, 7.21], [-6.49, 2.16, 8.77], [-6.49, 6.48, 8.77], [-4.33, 6.47, 10.32], [-4.33, 2.17, 10.32], [-8.64, 0.0, 11.84], [-4.32, 0.0, 11.84], [-2.16, 0.0, 13.37], [-6.48, 0.0, 13.37], [-2.16, 6.48, 14.89], [-6.48, -2.16, 14.89], [-4.32, 6.48, 16.42], [-4.32, 2.16, 16.42], [-4.32, 4.32, 17.95], [-4.32, 0.0, 17.95], [-2.16, 0.0, 19.48], [-6.48, 0.0, 19.48], [-6.48, 2.16, 21.0], [-6.48, 6.48, 21.0], [-4.32, 6.48, 22.53], [-4.32, 2.16, 22.53], [-4.32, 4.32, 24.06], [-4.32, 0.0, 24.06], [-2.19, 0.09, 25.52], [-6.47, -0.09, 25.64], [-2.03, 6.57, 26.99], [-2.13, 2.25, 27.04], [-4.2, 6.25, 28.57], [-4.27, 2.48, 28.64], [-4.65, 0.03, 29.19], [-6.91, 0.39, 49.81], [-2.74, 0.39, 50.52], [-3.25, 2.55, 49.33], [-5.83, 2.55, 49.2], [-6.54, -1.77, 46.76], [-2.59, 6.87, 46.82], [-3.25, 0.38, 45.66], [-5.79, 0.39, 45.69], [-6.49, 0.38, 43.25], [-2.55, 0.39, 43.22], [-3.25, 2.55, 42.08], [-5.79, 2.55, 42.11], [-6.49, -1.78, 39.67], [-2.55, 6.87, 39.64], [-3.25, 0.38, 38.5], [-5.79, 0.39, 38.53], [-6.49, 0.38, 36.09], [-2.55, 0.39, 36.06], [-3.18, 2.59, 34.88], [-5.73, 2.53, 35.01], [-6.51, -1.89, 32.59], [-2.56, 6.72, 32.38], [-3.25, 0.44, 32.04], [-5.74, 0.28, 31.52], [-0.43, 0.39, 49.81], [-9.22, 4.71, 50.52], [-9.74, -1.77, 49.33], [-12.31, -1.77, 49.2], [-0.06, 6.87, 46.76], [-9.07, 2.55, 46.82], [-9.73, 4.71, 45.66], [-12.27, -3.93, 45.69], [-0.01, 0.38, 43.25], [-9.03, 4.71, 43.22], [-9.73, -1.78, 42.08], [-12.27, -1.77, 42.11], [-0.01, 6.86, 39.67], [-9.03, 2.55, 39.64], [-9.73, 4.71, 38.5], [-12.27, -3.93, 38.53], [-0.01, 0.38, 36.09], [-9.03, 4.71, 36.06], [-9.78, -1.74, 34.96], [-12.31, -1.78, 34.98], [-12.93, 2.48, 32.47], [-9.04, 2.59, 32.52], [-10.02, 4.85, 31.98], [-12.37, -3.97, 31.46], [-6.91, 4.71, 49.81], [-2.74, 4.71, 50.52], [-3.25, 6.87, 49.33], [-5.83, -1.77, 49.2], [-6.54, 2.55, 46.76], [-2.59, 2.55, 46.82], [-3.25, 4.71, 45.66], [-5.79, 4.71, 45.69], [-6.49, 4.7, 43.25], [-2.55, 4.71, 43.22], [-3.25, 6.87, 42.08], [-5.79, -1.77, 42.11], [-6.49, 2.54, 39.67], [-2.55, 2.55, 39.64], [-3.25, 4.71, 38.5], [-5.79, 4.71, 38.53], [-6.49, 4.7, 36.09], [-2.55, 4.71, 36.06], [-3.19, 6.84, 34.87], [-5.74, -1.79, 35.0], [-6.5, 2.44, 32.63], [-2.58, 2.79, 32.37], [-3.68, 4.77, 30.88], [-6.14, 4.58, 31.37], [-0.43, 4.71, 49.81], [-9.22, 0.39, 50.52], [-9.74, 2.55, 49.33], [-12.31, 2.55, 49.2], [-0.06, 2.55, 46.76], [-9.07, -1.77, 46.82], [-9.73, 0.38, 45.66], [-12.27, 0.39, 45.69], [-0.01, 4.7, 43.25], [-9.03, 0.39, 43.22], [-9.73, 2.55, 42.08], [-12.27, 2.55, 42.11], [-0.01, 2.54, 39.67], [-9.03, -1.77, 39.64], [-9.73, 0.38, 38.5], [-12.27, 0.39, 38.53], [-0.01, 4.7, 36.09], [-9.03, 0.39, 36.06], [-9.79, 2.53, 34.95], [-12.32, 2.54, 34.97], [-12.96, -1.8, 32.5], [-9.02, -1.59, 32.55], [-9.52, 0.48, 31.03], [-12.02, 0.32, 31.54]], "largest_force_eV_per_A": 0.026}, "notes_on_the_results": {"warnings": ["CdSe's bare levels, and so the dipole, are those of its partly filled plane, and may be far from a real surface's. So may the line-up, where the crystals hardly bond.", "Alone, the slab of CdSe has rearranged, moving an atom of Cd by 1.4 Å. Its bare levels are that slab's, and the work is measured against it."]}, "run_times": ["structure search with the learned potential PET-MAD and D3 (192 atoms): 360 s on 16 vCPUs (AMD EPYC).", "r²SCAN+rVV10 potentials and edges of a bulk crystal in our DFT code, 2 runs (2 to 4 atoms): 5 to 6 s each on 16 vCPUs (Intel Xeon).", "HSE06 band edges of a bulk crystal in our DFT code, 2 runs (2 to 4 atoms): 11 to 23 s each on 16 vCPUs (Intel Xeon).", "r²SCAN+rVV10 relaxation of a slab in our DFT code, 5 runs (96 to 192 atoms): 52 to 1,509 s each on 16 vCPUs (AMD EPYC, Intel Xeon).", "r²SCAN+rVV10 single point of a slab in our DFT code, 2 runs (192 atoms): 289 to 450 s each on 60 vCPUs (AMD EPYC).", "r²SCAN+rVV10 single point of a slab in our DFT code, 3 runs (96 atoms): 98 to 167 s each on 16 vCPUs (AMD EPYC)."]}